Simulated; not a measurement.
{"subject": "The ideal tensile strength of the Σ5 (310)[001] symmetric tilt boundary of Cu (fcc), with B as an interstitial", "series": ["Tensile strength of the Σ5 (310)[001] symmetric tilt boundary of Cu (fcc) with guests, at 4.9 atoms per nm²", "Tensile strength of grain boundaries of Cu (fcc) with B"], "method": "Plane-wave PAW DFT in VASP 6.6.1 (our patched build, which its runs name), at 0 K, without vibrations or spin–orbit coupling. A periodic bicrystal is stretched along its boundaries' normal, with its width held at the bulk's and no shear strain, and its atoms are relaxed at each step. The strength is the highest normal stress on that path. r²SCAN, PBEsol and RPBE each have a path of their own, on their own lattice and with their own random shaking. The cell is too small for a crack or a dislocation to start locally, so this is an ideal strength, far above a real one. The cell has 40 sites, is 3.6 Å across at its narrowest, and has two equivalent boundaries about 12 Å apart. Their starting form was proposed by a search on potentials, relaxed by DFT in our DFT code, and scaled to VASP's lattice. Strains count from that clean cell's height. Each boundary has one B atom for every 0.20 nm², started at the site that was lowest for it in a wider cell, though another may be lower at this coverage. Whether so much would gather there isn't tested. A large guest's path starts compressed, and that of a small one on a site may start stretched. The clean boundary is pulled in the same cell, which may be wider than its smallest repeat, and so weaker. The steps are of 3% strain, until the stress has fallen by a fifth, or for three steps after its highest. A bicrystal goes on past such a fall while it has slid more than it has opened, and for up to six steps after its highest while its stress is rising again. Two more, of 1.5% and 0.75%, then start from the highest point so far, and from any earlier peak that it fell a fifth from. Each step's start is shaken by 0.02 Å, and relaxed without symmetry, by an optimiser of ours, to 0.008 eV/Å, or until its stress is 30% under the highest. So a stress that is marked as not fully relaxed shows only where we stopped, and might have fallen to nothing. No test for saddles follows, and the highest point usually lies slightly past an instability. The datasets are B and Cu, the cutoff is 450 eV, and the Gaussian smearing is 0.15 eV. The bicrystal's mesh is 8×5×1. Stresses are corrected for the basis's own (Pulay) stress, which was found from the bulk's energies, and is +0.9 GPa in r²SCAN. The k-points that are listed for the lattice's runs are counted before the crystal's symmetry reduced them. The paths have no spin.", "known_errors": "In our tests, other shaking and a finer k-mesh changed 15 strengths of six boundaries by a median 2%, but one by over 10% (Cu with Bi), and moved Cu's stresses before the peak by up to 9% of its strength, and Al's by about 5%. Merely rerunning an Ir boundary that rearranges changed its strength by up to 12%. Doubling the cell's narrow side lowered the strength of Mo's Σ5 (310) by 11%, and made the Σ3 (111) of Mo and W give way sooner too, but didn't change that of NiAl's Σ5 (310). A second code, our DFT code, with the unstretched cell's height and shear relaxed, gave seven r²SCAN strengths from 5% lower to 0.5% higher. ", "lab_check": "This sort passed its lab check, of the sign of a guest's effect in metals, but with no margin. By the median of two or three boundaries, r²SCAN had the right sign for 36 of 37 pairs of guest and metal that mechanical tests find embrittled, and for 4 of 6 that they find strengthened. Three of those six changes are within 2% of zero, and it wrongly has Th weaken Ir by about 30%. Two more pairs had too few values. Most of the measurements are loose, and the strengths' sizes are unchecked.", "the_clean_boundary": {"strain_percent_and_stress_GPa": {"r²SCAN": [[0.0, 1.0], [3.0, 5.9], [6.0, 10.0], [9.0, 12.5], [12.0, 15.1], [15.0, 17.3], [15.75, 17.5], [16.5, 10.7, "not fully relaxed"], [18.0, 11.9, "not fully relaxed"], [21.0, 11.5, "not fully relaxed"], [24.0, 10.8, "not fully relaxed"]], "PBEsol": [[0.0, 0.9], [3.0, 6.2], [6.0, 10.4], [9.0, 13.7], [12.0, 16.0], [15.0, 18.0], [16.5, 18.6], [17.25, 11.4, "not fully relaxed"], [18.0, 12.5, "not fully relaxed"]], "RPBE": [[0.0, 0.6], [3.0, 4.5], [6.0, 7.5], [9.0, 9.6], [12.0, 11.4], [15.0, 12.7], [15.75, 12.6], [16.5, 8.4, "not fully relaxed"], [18.0, 8.3, "not fully relaxed"]]}, "strength_GPa": {"r²SCAN": 17.5, "PBEsol": 18.6, "RPBE": 12.7}, "r²SCAN_at_the_highest_stress": {"mean_sideways_stress_GPa": 12.2, "shear_stress_on_the_plane_GPa": 0.0}, "r²SCAN_structures": {"most_stretched_bond": {"atoms": "Cu–Cu", "length_A": {"at_0_percent": 2.89, "at_the_highest_stress": 4.15}, "its_nearer_atom_from_a_boundary_A": 0.0}, "roomiest_hole": {"at_0_percent": {"radius_to_the_nearest_nucleus_A": 2.0, "that_atom's_first_distance_from_a_boundary_A": 2}, "at_the_highest_stress": {"radius_to_the_nearest_nucleus_A": 2.2, "that_atom's_first_distance_from_a_boundary_A": 1}, "at_24_percent_not_fully_relaxed": {"radius_to_the_nearest_nucleus_A": 3.0, "that_atom's_first_distance_from_a_boundary_A": 2}}, "largest_sideways_slip_between_neighbours_A": {"at_the_highest_stress": 0.2, "at_24_percent_not_fully_relaxed": 2.2}}}, "the_boundary_with_B": {"strain_percent_and_stress_GPa": {"r²SCAN": [[0.0, -2.6], [3.0, 3.1], [6.0, 8.0], [9.0, 11.5], [12.0, 14.6], [15.0, 17.1], [18.0, 18.8], [18.75, 18.9], [19.5, 12.9, "not fully relaxed"], [21.0, 13.1, "not fully relaxed"], [24.0, 12.2, "not fully relaxed"], [27.0, 11.9, "not fully relaxed"]], "PBEsol": [[0.0, -2.7], [3.0, 3.2], [6.0, 8.3], [9.0, 12.5], [12.0, 15.3], [15.0, 17.8], [18.0, 19.7], [19.5, 20.2], [20.25, 13.6, "not fully relaxed"], [21.0, 13.9, "not fully relaxed"]], "RPBE": [[0.0, -1.8], [3.0, 2.6], [6.0, 6.3], [9.0, 9.4], [12.0, 11.4], [15.0, 13.2], [18.0, 14.3], [18.75, 14.3], [19.5, 10.0, "not fully relaxed"], [21.0, 10.1, "not fully relaxed"]]}, "strength_GPa": {"r²SCAN": 18.9, "PBEsol": 20.2, "RPBE": 14.3}, "r²SCAN_at_the_highest_stress": {"mean_sideways_stress_GPa": 13.5, "shear_stress_on_the_plane_GPa": 0.0}, "r²SCAN_structures": {"most_stretched_bond": {"atoms": "Cu–Cu", "length_A": {"at_0_percent": 2.87, "at_the_highest_stress": 4.12}, "its_nearer_atom_from_a_boundary_A": 0.0}, "roomiest_hole": {"at_0_percent": {"radius_to_the_nearest_nucleus_A": 1.8, "that_atom's_first_distance_from_a_boundary_A": 2}, "at_the_highest_stress": {"radius_to_the_nearest_nucleus_A": 2.2, "that_atom's_first_distance_from_a_boundary_A": 2}, "at_27_percent_not_fully_relaxed": {"radius_to_the_nearest_nucleus_A": 2.9, "that_atom's_first_distance_from_a_boundary_A": 2}}, "largest_sideways_slip_between_neighbours_A": {"at_the_highest_stress": 0.5, "at_27_percent_not_fully_relaxed": 2.1}}}, "result": {"strength_GPa": {"r²SCAN": 18.9, "PBEsol": 20.2, "RPBE": 14.3}, "change_from_the_clean_boundary_percent": {"r²SCAN": 8.2, "PBEsol": 8.6, "RPBE": 12.4}, "agreement": "The methods span 29% of the highest strength. In RPBE it's stronger than the clean boundary. In r²SCAN and PBEsol it's within 10% of the clean boundary, which is too close to tell."}, "structure": {"about": "The bicrystal at its highest stress, relaxed in r²SCAN, in Cartesian Å. Its boundaries began near 0.5 and 0.0 of its height.", "cell": [[3.583, 0.0, 0.0], [0.0, 5.665, 0.0], [0.0, 0.0, 27.686]], "atoms": ["Cu 2.71 4.48 -0.66", "Cu 0.91 0.83 0.06", "Cu 0.91 3.22 1.12", "Cu 2.71 1.58 2.03", "Cu 0.91 5.52 2.87", "Cu 2.71 3.81 3.47", "Cu 0.92 2.13 4.03", "Cu 2.71 0.45 4.71", "Cu 0.92 4.40 5.36", "Cu 2.71 2.70 6.01", "Cu 0.91 1.02 6.68", "Cu 2.71 4.99 7.30", "Cu 0.91 3.31 7.94", "Cu 2.71 1.61 8.60", "Cu 0.91 5.58 9.25", "Cu 2.71 3.90 9.89", "Cu 0.91 2.20 10.50", "Cu 2.71 0.49 11.19", "Cu 0.91 4.50 11.92", "Cu 2.71 2.79 12.40", "Cu 0.91 1.19 13.17", "Cu 2.71 4.85 13.89", "Cu 2.70 2.46 14.95", "Cu 0.91 4.09 15.87", "Cu 2.71 0.15 16.73", "Cu 0.91 1.86 17.32", "Cu 2.71 3.54 17.88", "Cu 0.91 5.23 18.56", "Cu 2.70 1.28 19.21", "Cu 0.91 2.97 19.87", "Cu 2.71 4.65 20.53", "Cu 0.91 0.68 21.15", "Cu 2.71 2.36 21.79", "Cu 0.91 4.06 22.45", "Cu 2.71 0.09 23.11", "Cu 0.91 1.78 23.74", "Cu 2.71 3.47 24.35", "Cu 0.91 5.18 25.04", "Cu 2.71 1.17 25.78", "Cu 0.91 2.89 26.25", "B 0.91 3.32 13.82", "B 2.70 2.36 27.67"]}, "run_times": ["r²SCAN stresses of the perfect crystal, for its lattice, in VASP (1 atoms): 138 s on 16 vCPUs (AMD EPYC).", "PBEsol stresses of the perfect crystal, for its lattice, in VASP (1 atoms): 50 s on 16 vCPUs (AMD EPYC).", "RPBE stresses of the perfect crystal, for its lattice, in VASP (1 atoms): 86 s on 16 vCPUs (AMD EPYC).", "r²SCAN relaxation in VASP, 23 runs (40 to 42 atoms): 963 to 7,387 s each on 32 vCPUs (AMD EPYC, Intel Xeon).", "PBEsol relaxation in VASP, 19 runs (40 to 42 atoms): 345 to 6,182 s each on 32 vCPUs (AMD EPYC, Intel Xeon).", "RPBE relaxation in VASP, 19 runs (40 to 42 atoms): 563 to 3,486 s each on 32 vCPUs (AMD EPYC, Intel Xeon)."]}